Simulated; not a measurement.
{"formula": "LiLa3SnS7", "space_group": "P6_3", "property": "effective masses", "method": {"name": "r²SCAN without spin–orbit coupling or phonons, as the bare bands' conductivity masses, averaged over each edge's carriers at 300 K", "program": "The DFT code and BoltzTraP2 26.3.1", "known_error": "In our tests against HSE06 with spin–orbit coupling, r²SCAN's mean masses were 8% off for the electrons of 12 semiconductors and 13% off for the holes of nine, which were mostly too light."}, "notes": ["A carrier's mass is the harmonic mean over directions.", "The distance to the next band is the least at one k-point, among the states within 0.1 eV of the edge.", "Spin–orbit coupling on its heavy atoms can change the masses markedly.", "Coordinates of k are in the reciprocal axes of the conventional cell.", "The remaining notes are on the crystal's structure and ground state.", "The gap in r²SCAN is typically 20 to 30% too narrow, by our tests."], "structure": {"cell": {"a": 10.346, "c": 6.087}, "sites": [["Li", "2a", 0, 0, 0], ["La", "6c", 0.1359, 0.3578, 0.2331], ["Sn", "2b", "1/3", "2/3", 0.6584], ["S", "2b", "1/3", "2/3", 0.0452], ["S", "6c", 0.0917, 0.575, 0.494], ["S", "6c", 0.0947, 0.2434, 0.7727]], "relaxed_in": "r²SCAN", "starting_structure": "a guess, made by putting other elements into another crystal's structure, and relaxing or resizing it with learned potentials"}, "values": {"electron_mass_mₑ": 1.4, "electron_masses_by_direction_mₑ": {"in the ab plane": 4.2, "along c": 0.61}, "electron_density_of_states_mass_mₑ": 3.4, "effective_density_of_conduction_states_at_300_K_per_cm3": 1.6e+20, "conduction_bottom_at": "near k = (0, 0, 0.36)", "distance_to_the_next_conduction_band_eV": 0.0, "hole_mass_mₑ": 0.96, "hole_masses_by_direction_mₑ": {"in the ab plane": 1.9, "along c": 0.48}, "hole_density_of_states_mass_mₑ": 1.1, "effective_density_of_valence_states_at_300_K_per_cm3": 3e+19, "valence_top_at": "Γ", "distance_to_the_next_valence_band_eV": 0.02}, "ground_state": {"method": "r²SCAN", "program": "dft", "energy_above_hull_meV_per_atom": 0, "magnetic_order": "none"}, "run_times": {"this_property": ["r²SCAN single point with band energies, 6 runs (24 atoms, 36 k-points): from 18 s (bands at 16 k-points) to 2.0 min (bands at 247 k-points) on 16 vCPUs, summing to 5.5 min.", "r²SCAN single point with band energies (24 atoms, 36 k-points, bands at 1 k-point): 37 s on 4 vCPUs (Intel Xeon).", "BoltzTraP2, band interpolation and Boltzmann transport (24 atoms, 8 bands, 588 irreducible k-points): 20 s on 4 vCPUs (AMD EPYC).", "Together these used 91 vCPU-minutes."]}}